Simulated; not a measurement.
{"subject": "Segregation of O to the Σ3 (112)[1-10] symmetric tilt boundary of Ta (bcc)", "series": ["Guests at the Σ3 (112)[1-10] symmetric tilt boundary of Ta (bcc), in which the guest changes", "O at the grain boundaries of Ta (bcc), in which the boundary changes", "O at the Σ3 (112)[1-10] symmetric tilt boundary of bcc metals, in which the host changes"], "method": "Plane-wave PAW r²SCAN, at a cutoff of 540 eV, with no spin–orbit coupling, zero-point energy or entropy. The periodic cell has 108 sites and one guest for every 0.80 nm² of the boundary, 9.3 Å from its images. Its size is fixed, and its second boundary, whose atoms are held, is 12.2 Å away. The learned potential PET-MAD proposed forms at the boundary from 42 starts. r²SCAN relaxed 7 of those forms, mostly the likeliest to be lowest. The perfect crystal, in a cell of 128 sites, was searched likewise. The starts had the guest both on sites and in holes, and an atom that it replaces goes to the perfect crystal. A guest beside a vacancy wasn't tried, and a large one may lie lower there. Relaxations ran to 0.015 eV/Å, looser than the program's default, on 5 k-points with a Gaussian smearing of 0.25 eV. Each energy is a single point on 30 k-points, at a smearing of 0.15 eV, with a search for lower electronic states, extrapolated to no smearing. In those the program solves a few k-points and interpolates to the rest, which isn't its default, and the search's trials take a coarser mesh. The other cells' meshes are about as dense. The other methods are such single points on r²SCAN's lowest structures, scaled to their own volume of Ta: PBEsol (510 eV, lengths × 0.9924) and RPBE (510 eV, lengths × 1.0104). Neighbours are an element's atoms up to 1.25 times as far as its nearest. A segregation energy is a form's energy less that of the guest's lowest form in the perfect crystal, so a negative one means that the boundary binds it. Whether the guest would dissolve or precipitate isn't tested.", "known_errors": "In our tests on 14 cases in metals, twice the area moved the lowest segregation energy by 0.04 eV on average (6% of the mean size, and at most 0.20 eV), and the change in the work of separation by 0.05 eV on average (5% of the mean size, and at most 0.39 eV). Harder searches on other potentials found a form over 0.05 eV lower, in the bulk or at the boundary, in none of 40 random cases, and on the faces in 1 of 40.", "lab_check": "This sort missed its lab check, of segregation energies in metals. Differences between guests' enthalpies in one metal were off by 0.43 eV, or 139% of their measured size. The median of three of our higher-energy boundaries stood for a polycrystal. Ours is the lowest site's energy at 0 K, while a measurement is made hot, and averages over many sites.", "clean_boundary": {"method": "r²SCAN", "crystal": "bcc", "sigma": 3, "disorientation_deg": 60.0, "energy_J_m2": 0.256, "excess_volume_A": 0.04, "work_of_separation_J_m2": 5.55, "roomiest_hole_radius_A": 1.9, "roomiest_hole_radius_in_the_bulk_A": 1.85, "repeat_in_coincidence_cells": 1, "found_by": "A search of 3,547 trials on interatomic potentials, ranked by the learned PET-MAD, varied the grains' slide, the boundary's number of atoms and its repeat, at the crystal's composition. r²SCAN relaxed the lowest candidates, and this is the lowest of those that ended soundly, or the simplest that ties with it."}, "in_the_perfect_crystal": [{"form": "interstitial", "r²SCAN": {"nearest_site_of_the_clean_cell_A": 1.65, "guest_to_neighbours_A": {"Ta": [2.02, 2.02, 2.27, 2.28, 2.28, 2.28]}, "guest_Voronoi_volume_A3": 10.5, "largest_move_of_the_host_A": 0.37, "guest_Bader_charge_e": -1.43}}], "at_the_boundary": [{"form": "interstitial, 0.7 Å from the plane", "such_places_per_nm2": 14.95, "r²SCAN": {"nearest_site_of_the_clean_cell_A": 1.72, "guest_to_neighbours_A": {"Ta": [2.07, 2.07, 2.16, 2.21, 2.3, 2.3]}, "guest_Voronoi_volume_A3": 10.4, "largest_move_of_the_host_A": 0.36, "guest_Bader_charge_e": -1.43, "segregation_energy_eV": -0.32}}, {"form": "interstitial, 1.4 Å from the plane", "such_places_per_nm2": 29.9, "r²SCAN": {"nearest_site_of_the_clean_cell_A": 1.69, "guest_to_neighbours_A": {"Ta": [2.04, 2.04, 2.21, 2.28, 2.3, 2.31]}, "guest_Voronoi_volume_A3": 10.6, "largest_move_of_the_host_A": 0.35, "guest_Bader_charge_e": -1.42, "segregation_energy_eV": -0.07}}, {"form": "interstitial, 2.7 Å from the plane", "such_places_per_nm2": 29.9, "r²SCAN": {"nearest_site_of_the_clean_cell_A": 1.58, "guest_to_neighbours_A": {"Ta": [2.02, 2.03, 2.25, 2.28, 2.29, 2.29]}, "guest_Voronoi_volume_A3": 10.5, "largest_move_of_the_host_A": 0.45, "guest_Bader_charge_e": -1.42, "segregation_energy_eV": 0.1}}, {"form": "interstitial, 4.1 Å from the plane", "such_places_per_nm2": 29.9, "r²SCAN": {"nearest_site_of_the_clean_cell_A": 1.61, "guest_to_neighbours_A": {"Ta": [2.02, 2.02, 2.26, 2.28, 2.28, 2.29]}, "guest_Voronoi_volume_A3": 10.5, "largest_move_of_the_host_A": 0.4, "guest_Bader_charge_e": -1.42, "segregation_energy_eV": 0.13}}, {"form": "interstitial, 3.4 Å from the plane", "such_places_per_nm2": 14.95, "r²SCAN": {"nearest_site_of_the_clean_cell_A": 1.63, "guest_to_neighbours_A": {"Ta": [2.02, 2.02, 2.24, 2.27, 2.29, 2.29]}, "guest_Voronoi_volume_A3": 10.4, "largest_move_of_the_host_A": 0.4, "guest_Bader_charge_e": -1.43, "segregation_energy_eV": 0.18}}, {"form": "interstitial, 2.1 Å from the plane", "such_places_per_nm2": 14.95, "r²SCAN": {"nearest_site_of_the_clean_cell_A": 1.59, "guest_to_neighbours_A": {"Ta": [2.01, 2.01, 2.26, 2.28, 2.28, 2.34]}, "guest_Voronoi_volume_A3": 10.6, "largest_move_of_the_host_A": 0.42, "guest_Bader_charge_e": -1.42, "segregation_energy_eV": 0.31}}], "lowest_form": {"segregation_energy_eV": {"r²SCAN": -0.32, "PBEsol": -0.35, "RPBE": -0.31}, "agreement": "The methods agree on the sign. In r²SCAN, PBEsol and RPBE the boundary binds the guest. They span 0.04 eV, or 11% of the largest."}, "cohesion": {"method": "The cell is parted at the weakest cut that was found for the clean boundary (others may be as weak) by 13 Å of vacuum, with a dipole correction, and relaxed. The change in the work of separation is the guest's energy on the faces less that in its lowest form at the boundary (Rice and Wang's measure), so a positive one strengthens it and a negative one embrittles it. This is ideal brittle parting, with no plasticity, and it matters only as far as the guest gathers there. r²SCAN relaxed 4 of the potential's forms on the faces.", "lab_check": "This sort passed its lab check, of the sign of a guest's effect on cohesion in metals. Most of those measurements are loose, and the size of the change is unchecked.", "doubts": ["Some of these results are doubtful; see the notes after them."], "with_the_guest_in_its_lowest_form_on_or_just_under_either_face": {"form": "added, 0.7 Å beyond the outermost plane of a face", "r²SCAN": {"guest_to_neighbours_A": {"Ta": [1.98, 2.03, 2.11]}, "largest_move_of_the_host_A": 0.34, "guest_Bader_charge_e": -1.28, "change_in_work_function_eV": -0.08, "segregation_energy_eV": -1.25}, "change_in_work_of_separation_eV_per_guest": {"r²SCAN": -0.93, "PBEsol": -0.95, "RPBE": -1.24}, "at_this_coverage": {"r²SCAN": {"J_m2": -0.19, "percent_of_the_clean_work": -3.3}}, "agreement": "The methods agree on the sign. In r²SCAN, PBEsol and RPBE it lowers the work of separation of the boundary. They span 0.31 eV, or 25% of the largest."}, "with_the_guest_left_where_that_cut_finds_it": {"form": "added, 1.3 Å beyond the outermost plane of a face", "r²SCAN": {"guest_to_neighbours_A": {"Ta": [1.93, 1.93]}, "largest_move_of_the_host_A": 0.26, "guest_Bader_charge_e": -1.2, "change_in_work_function_eV": 0.15, "segregation_energy_eV": -1.05}, "change_in_work_of_separation_eV_per_guest": {"r²SCAN": -0.73, "PBEsol": -0.76, "RPBE": -1.18}, "at_this_coverage": {"r²SCAN": {"J_m2": -0.15, "percent_of_the_clean_work": -2.6}}, "agreement": "The methods agree on the sign. In r²SCAN, PBEsol and RPBE it lowers the work of this parting, which isn't the easiest. They span 0.45 eV, or 38% of the largest."}, "notes_on_the_results": {"doubts": ["In r²SCAN, on the faces, the cell without the guest is magnetic, which may be an artefact."]}}, "structure": {"about": "The lowest form at the boundary, relaxed in r²SCAN, in Å, from the guest outwards. The boundary is normal to z.", "cell": [[9.347, 0.0, 0.0], [4.674, 8.586, 0.0], [0.0, 0.0, 24.359]], "atoms": "O 0.00 0.00 0.00; Ta 0.00 -1.40 1.53; Ta 0.00 1.26 -1.64; Ta 0.00 1.65 1.40; Ta 0.00 -1.73 -1.38; Ta 2.29 0.16 -0.02; Ta -2.29 0.16 -0.02; Ta -2.32 -2.69 0.01; Ta 2.32 -2.69 0.01; Ta 2.35 -0.46 2.77; Ta -2.35 -0.46 2.77; Ta 2.33 -0.83 -2.75; Ta -2.33 -0.83 -2.75; Ta -2.34 3.05 -0.01; Ta 2.34 3.04 -0.01; Ta 0.00 0.52 4.06; Ta 0.00 0.12 -4.15; Ta -2.38 2.05 -2.75; Ta 2.38 2.05 -2.75; Ta 0.00 4.01 -1.40; Ta 2.33 2.41 2.74; Ta -2.34 2.41 2.74; Ta 0.00 -4.22 1.37; Ta 0.00 -2.39 4.14; Ta 2.32 -3.31 2.77; Ta -2.32 -3.31 2.77; Ta 0.00 -2.73 -4.08; Ta 4.67 1.06 -1.41; Ta -4.68 -1.27 1.33; Ta 0.00 3.00 -4.09; Ta 4.67 1.54 1.33; Ta -2.31 -3.68 -2.72; Ta 2.31 -3.68 -2.72; Ta -4.67 -1.77 -1.41; Ta 0.00 3.37 4.05; Ta 2.34 1.08 -5.45; Ta -2.35 1.08 -5.45; Ta 2.34 1.47 5.41; Ta -2.34 1.47 5.41; Ta 2.34 -1.39 5.44; Ta -2.35 -1.39 5.44; Ta 2.33 -1.78 -5.43; Ta -2.34 -1.79 -5.43; Ta 4.67 0.12 -4.08; Ta 4.67 0.50 4.07; Ta 4.67 3.93 -1.40; Ta -4.67 -4.10 1.36; Ta -4.67 -2.36 4.07; Ta -4.67 -2.73 -4.06; Ta 0.00 -0.42 6.78; Ta -0.01 -0.84 -6.79; Ta 4.67 2.99 -4.08; Ta 4.67 3.34 4.08; Ta -0.01 2.02 -6.79; Ta 2.34 3.95 -5.43; Ta -2.35 3.95 -5.43; Ta 0.00 2.43 6.76; Ta 2.34 -4.25 5.42; Ta -2.35 -4.25 5.42; Ta 0.00 -3.29 6.78; Ta 0.00 -3.70 -6.78; Ta -4.68 -0.43 6.77; Ta -4.68 -0.84 -6.78; Ta 2.34 0.11 -8.14; Ta 2.33 0.53 8.12; Ta -2.35 0.11 -8.14; Ta -2.34 0.53 8.12; Ta 4.67 2.02 -6.79; Ta 4.67 2.43 6.77; Ta 2.33 -2.33 8.13; Ta -2.35 -2.33 8.13; Ta -4.68 -3.30 6.78; Ta 2.33 -2.75 -8.13; Ta -2.35 -2.75 -8.13; Ta 2.33 2.98 -8.13; Ta -2.35 2.98 -8.13; Ta -4.68 -3.71 -6.77; Ta 2.33 3.40 8.12; Ta -2.34 3.39 8.12; Ta -0.01 1.05 -9.44; Ta -0.01 -1.36 9.47; Ta -0.01 1.50 9.46; Ta -0.01 -1.81 -9.44; Ta -0.01 3.91 -9.44; Ta -0.01 -4.22 9.47; Ta 4.67 1.06 -9.45; Ta -4.68 -1.36 9.47; Ta 4.67 1.51 9.47; Ta -4.68 -1.81 -9.44; Ta 2.33 -0.40 10.78; Ta -2.35 -0.40 10.78; Ta 2.33 -0.97 -10.84; Ta -2.34 -0.97 -10.84; Ta 4.67 3.92 -9.44; Ta 2.33 1.89 -10.84; Ta -2.34 1.89 -10.84; Ta 2.33 2.46 10.77; Ta -2.34 2.46 10.77; Ta -4.68 -4.22 9.47; Ta 2.33 -3.27 10.78; Ta -2.34 -3.27 10.78; Ta 2.33 -3.83 -10.84; Ta -2.34 -3.83 -10.84; Ta -0.01 0.46 12.18; Ta -0.01 -2.40 12.18; Ta -0.01 3.32 12.18; Ta 4.67 0.46 12.18; Ta -4.68 -2.40 12.18; Ta 4.67 3.32 12.18"}, "run_times": ["relaxations with the learned potential PET-MAD, which propose the guest's sites, 4 runs (108 to 128 atoms): 75 to 124 s each on 16 vCPUs (AMD EPYC, Intel Xeon).", "r²SCAN relaxation, 3 runs (108 to 128 atoms): 304 to 600 s each on 8 vCPUs (AMD EPYC, AMD EPYC 9755, Intel Xeon).", "r²SCAN relaxation, in which at least one calculation stopped for want of memory, 9 runs: 260 to 681 s each on 8 vCPUs (AMD EPYC, Intel Xeon).", "r²SCAN relaxation, 9 runs (108 to 129 atoms): 285 to 705 s each on 16 vCPUs (AMD EPYC, Intel Xeon, Intel Xeon 6975P-C).", "r²SCAN single point, with a search for lower electronic states, in the DFT code, 3 runs (108 to 129 atoms): 1,081 to 3,932 s each on 16 vCPUs (AMD EPYC, Intel Xeon).", "PBEsol stresses of the perfect crystal, for its lattice, in the DFT code (1 atoms): 38 s on 16 vCPUs (Intel Xeon).", "PBEsol single point, with a search for lower electronic states, in the DFT code, 2 runs (128 to 129 atoms): 416 to 481 s each on 16 vCPUs (AMD EPYC, Intel Xeon).", "RPBE stresses of the perfect crystal, for its lattice, in the DFT code (1 atoms): 9 s on 16 vCPUs (Intel Xeon).", "RPBE single point, with a search for lower electronic states, in the DFT code, 2 runs (128 to 129 atoms): 619 to 913 s each on 16 vCPUs (Intel Xeon).", "r²SCAN single point, with a search for lower electronic states, in the DFT code, 9 runs (108 to 109 atoms): 63 to 233 s each on one H100.", "PBEsol single point, with a search for lower electronic states, in the DFT code, 5 runs (108 to 109 atoms): 32 to 67 s each on one H100.", "RPBE single point, with a search for lower electronic states, in the DFT code, 5 runs (108 to 109 atoms): 32 to 98 s each on one H100.", "r²SCAN relaxation, 6 runs (108 to 109 atoms): 54 to 78 s each on one H100.", "r²SCAN relaxation, in which at least one calculation stopped for want of memory, 3 runs: 1,254 to 2,217 s each on 16 vCPUs (AMD EPYC 9755, Intel Xeon)."]}